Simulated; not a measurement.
{"property": "how strain changes a point defect's energies", "host": "wurtzite ZnO", "formula": "ZnO", "defect": "Ru on a site of Zn", "symbol": "Ru_Zn", "method": "Plane-wave PAW DFT, in a supercell of 300 sites with one k-point at Γ, Gaussian smearing of 0.01 eV and no symmetry, at 0 K and without vibrations, dispersion or spin–orbit coupling. Each charge starts from its own lowest site, structure and spin, which a search of many sites, rebonded shapes and random moves had found in r²SCAN and HSE06, without strain. HSE06 relaxed the atoms to 0.005 eV/Å without strain, and to 0.01 at each strain of the series. DD-r²SCAN, r²SCAN and HSEsol each moved the atoms again, without strain. Each method has its own lattice and elastic constants, and its cutoff's middle is 510 eV in HSE06, 570 eV in DD-r²SCAN, 570 eV in r²SCAN and 570 eV in HSEsol. DD-r²SCAN is a dielectric-dependent global hybrid on r²SCAN, whose 23.1% of exact exchange is the inverse of r²SCAN's optical permittivity. Each relaxed cell was searched for lower electronic states, with an open shell's net spin held. A strained one starts from the unstrained structure and magnetic order, so another form may come lower under strain. Dipoles come from the stress less the perfect supercell's, averaged over the defect's own symmetry. Charged formation energies have Kumagai and Oba's correction, with r²SCAN's static permittivity and its slope in the strain. Their dipoles take the band edge's own slope, in place of the program's estimated offset.", "known_error": "Against measurements, and as a share of their mean size, HSE06 missed the volumes of 12 dopants in Si, Ge, GaAs and diamond by 20% on average, the pressure shifts of 16 levels in Si, Ge, GaAs and InP by 19%, and the traceless dipoles of 6 defects in Si and diamond by 26%, with every clear sign right. Most of those levels' shifts are largely the band's own. No other host was checked, and so no oxide or nitride.", "definitions": "Strain and stress are positive in tension. The conventional cell's a lies along x and its b in the plane of x and y, and tensors are listed as xx, yy, zz, yz, xz and xy. The elastic dipole is minus the formation energy's slope in the strain, with the atoms' chemical potentials fixed. The relaxation volume is that energy's slope in the pressure, where 1 Å³ is 6.24 meV/GPa. It's the crystal's change of volume at a fixed number of sites. An atom's listed neighbours are only its nearest, and may leave out bonds that are over about a tenth longer. A charged defect's values depend on where its electrons go, and have the Fermi level tied to the valence band's top unless they name the conduction band. Where a strain splits either edge, dipoles and slopes take its mean, while the series takes the highest valence state and the lowest conduction one. Under biaxial strain the crystal is a film on the named plane with a free face, and under uniaxial stress a bar along the named direction with free sides, both by linear elasticity. Slopes are for the printed orientation under each equivalent plane or direction. The series takes at each sign the one that lowers the energy most, as if the defect could turn. Each charge is oriented and turned by itself, so the difference of two charges' printed slopes needn't be a level's. The values hold only for the printed form and its copies under the host's symmetry. Any form on an unlike site or along an unlike bond (basal instead of along c, or the reverse) wasn't strained, though it can lie close in energy and have slopes of the other sign.", "notes": ["By the search it can also take the charge +3, at which it wasn't strained.", "r²SCAN has no value for the charge 0, since a carrier spread over the supercell.", "At a biaxial strain of -2% in HSE06, the charge 0 may have changed its form, as an atom moved 0.38 Å and its energy is 42 meV lower than the stresses account for."], "host_crystal": {"space_group": "P6_3mc", "a_b_c_Å": {"HSE06": [3.249, 3.249, 5.221], "DD-r²SCAN": [3.226, 3.226, 5.176], "r²SCAN": [3.236, 3.236, 5.211], "HSEsol": [3.215, 3.215, 5.167]}, "volume_per_atom_Å3": {"HSE06": 11.94, "DD-r²SCAN": 11.66, "r²SCAN": 11.81, "HSEsol": 11.57}, "bulk_modulus_GPa": {"HSE06": 145, "DD-r²SCAN": 158, "r²SCAN": 150, "HSEsol": 158}, "elastic_constants_in_HSE06_GPa": {"C11": 213, "C12": 121, "C13": 105, "C33": 219, "C44": 43, "C66": 46}, "band_gap_eV": {"HSE06": 2.52, "DD-r²SCAN": 3.41, "r²SCAN": 1.26, "HSEsol": 2.48}, "gap_under_pressure_meV_per_GPa": {"HSE06": 16.1, "DD-r²SCAN": 15.4, "r²SCAN": 10.3, "HSEsol": 14.6}, "dipole_to_add_per_unit_charge_for_the_conduction_band_in_HSE06_eV": [1.6, 1.6, 3.6, 0.0, 0.0, 0.0]}, "states": [{"charge": 2, "net_spin_μB": 0, "structure_in_HSE06": {"point_group_within_0.1_Å": "3m", "in_words": "One Ru has 3 O at 1.87 Å and 2 O at 2.10 to 2.12 Å, and lies 0.32 Å from a site of Zn, which in the perfect crystal has 4 neighbours at a mean 1.98 Å. The host's other largest moves are O by 0.80 Å and Zn by 0.43 Å.", "nearest_atoms_Å": ["Ru 0.00 0.00 0.00", "O 0.00 1.86 -0.21", "O -1.61 -0.93 -0.21", "O 1.61 -0.93 -0.21", "O 0.00 0.00 2.10", "O 0.00 0.00 -2.12", "Zn 0.00 0.00 -5.33"]}, "Bader_charges_and_volumes_in_HSE06": "Ru +1.76 e and 12.5 Å³; the perfect host's O -1.31 e and 13.4 Å³; the perfect host's Zn +1.31 e and 10.4 Å³", "elastic_dipole_eV": {"HSE06": [11.0, 11.0, 6.0, 0.0, 0.0, 0.0], "DD-r²SCAN": [11.6, 11.6, 5.7, 0.0, 0.0, 0.0], "r²SCAN": [11.7, 11.7, 6.6, 0.0, 0.0, 0.0], "HSEsol": [11.5, 11.5, 6.1, 0.0, 0.0, 0.0]}, "relaxation_volume_Å3": {"HSE06": 10.2, "DD-r²SCAN": 9.6, "r²SCAN": 10.6, "HSEsol": 9.7}, "relaxation_volume_with_the_Fermi_level_at_the_conduction_band_Å3": {"HSE06": 15.4, "DD-r²SCAN": 14.5, "r²SCAN": 13.9, "HSEsol": 14.4}, "slopes_of_the_formation_energy": {"meV_per_%_of_biaxial_strain": {"(0 0 1)": {"HSE06": -161, "DD-r²SCAN": -173, "r²SCAN": -167, "HSEsol": -168}}, "meV_per_%_of_strain_under_uniaxial_stress": {"[1 0 0], [1 1 0], [0 1 0]": {"HSE06": -45, "DD-r²SCAN": -47, "r²SCAN": -44, "HSEsol": -46}}}}, {"charge": 1, "net_spin_μB": 5, "structure_in_HSE06": {"point_group_within_0.04_Å": "3m", "in_words": "One Ru has 4 O at 2.04 to 2.05 Å, and lies on a site of Zn, which in the perfect crystal has 4 neighbours at a mean 1.98 Å. The largest moments, in μB, are 3.73 on Ru, 0.26 on O, 0.26 on O and 0.26 on O.", "nearest_atoms_Å": ["Ru 0.00 0.00 0.00", "O 0.00 1.94 -0.64", "O -1.68 -0.97 -0.64", "O 0.00 0.00 2.05", "O 1.68 -0.97 -0.64"]}, "Bader_charges_and_volumes_in_HSE06": "Ru +1.61 e and 15.5 Å³", "elastic_dipole_eV": {"HSE06": [7.7, 7.7, 6.4, 0.0, 0.0, 0.0], "DD-r²SCAN": [8.5, 8.5, 7.1, 0.0, 0.0, 0.0], "r²SCAN": [8.1, 8.1, 7.2, 0.0, 0.0, 0.0], "HSEsol": [8.1, 8.1, 6.8, 0.0, 0.0, 0.0]}, "relaxation_volume_Å3": {"HSE06": 8.0, "DD-r²SCAN": 8.1, "r²SCAN": 8.3, "HSEsol": 7.8}, "relaxation_volume_with_the_Fermi_level_at_the_conduction_band_Å3": {"HSE06": 10.5, "DD-r²SCAN": 10.6, "r²SCAN": 10.0, "HSEsol": 10.1}, "slopes_of_the_formation_energy": {"meV_per_%_of_biaxial_strain": {"(0 0 1)": {"HSE06": -92, "DD-r²SCAN": -96, "r²SCAN": -89, "HSEsol": -92}}, "meV_per_%_of_strain_under_uniaxial_stress": {"[1 0 0], [1 1 0], [0 1 0]": {"HSE06": -26, "DD-r²SCAN": -26, "r²SCAN": -23, "HSEsol": -25}}}}, {"charge": 0, "net_spin_μB": 4, "structure_in_HSE06": {"point_group_within_0.04_Å": "m", "in_words": "One Ru has 4 O at 2.09 to 2.22 Å, and lies 0.20 Å from a site of Zn, which in the perfect crystal has 4 neighbours at a mean 1.98 Å. The largest moments, in μB, are 3.23 on Ru, 0.16 on O, 0.16 on O and 0.12 on O.", "nearest_atoms_Å": ["Ru 0.00 0.00 0.00", "O -1.64 1.16 -0.57", "O 0.18 -2.00 -0.57", "O 1.85 1.07 -0.55", "O 0.13 0.08 2.21"]}, "Bader_charges_and_volumes_in_HSE06": "Ru +1.18 e and 17.4 Å³", "elastic_dipole_eV": {"HSE06": [5.7, 6.7, 5.2, 0.1, 0.1, -0.9], "DD-r²SCAN": [6.5, 7.6, 5.7, 0.1, 0.2, -1.0], "HSEsol": [5.8, 6.9, 5.2, 0.1, 0.2, -1.0]}, "relaxation_volume_Å3": {"HSE06": 6.4, "DD-r²SCAN": 6.6, "HSEsol": 6.0}, "slopes_of_the_formation_energy": {"meV_per_%_of_biaxial_strain": {"(0 0 1)": {"HSE06": -75, "DD-r²SCAN": -82, "HSEsol": -74}}, "meV_per_%_of_strain_under_uniaxial_stress": {"[1 0 0], [1 1 0]": {"HSE06": -14, "DD-r²SCAN": -14, "HSEsol": -12}, "[0 1 0]": {"HSE06": -36, "DD-r²SCAN": -39, "HSEsol": -36}}}}], "levels": [{"transition": "(+2/+1)", "above_the_valence_band_eV": {"HSE06": 1.63, "DD-r²SCAN": 1.49, "r²SCAN": 0.69, "HSEsol": 1.73}, "growth_of_its_distance_from_the_valence_band_meV_per_GPa": {"HSE06": -14, "DD-r²SCAN": -9, "r²SCAN": -14, "HSEsol": -12}, "growth_of_its_distance_from_the_conduction_band_meV_per_GPa": {"HSE06": 30, "DD-r²SCAN": 25, "r²SCAN": 24, "HSEsol": 27}}, {"transition": "(+1/0)", "above_the_valence_band_eV": {"HSE06": 2.23, "DD-r²SCAN": 2.67, "HSEsol": 2.2}, "growth_of_its_distance_from_the_valence_band_meV_per_GPa": {"HSE06": -10, "DD-r²SCAN": -9, "HSEsol": -11}, "growth_of_its_distance_from_the_conduction_band_meV_per_GPa": {"HSE06": 26, "DD-r²SCAN": 25, "HSEsol": 25}}], "agreement_of_the_methods": "Each of the defect's volumes and slopes has 3 to 4 methods. Of the 16 that aren't close to zero, they agree on every sign, and their range is a median 9% of the largest size. They agree on the order of the charges' volumes.", "series_in_HSE06": {"hydrostatic_pressure": {"volume_change_%": [-1.5, 0.0, 1.5], "pressure_GPa": [2.25, 0.0, -2.1], "band_gap_eV": [2.559, 2.524, 2.489], "charge_+2": {"change_in_formation_energy_meV": [135, 0, -136], "the_same_at_the_conduction_band_meV": [205, 0, -206], "mean_distance_from_Ru_to_its_3_nearest_O_Å": [1.868, 1.871, 1.874]}, "charge_+1": {"change_in_formation_energy_meV": [109, 0, -106], "the_same_at_the_conduction_band_meV": [144, 0, -141], "mean_distance_from_Ru_to_its_4_nearest_O_Å": [2.04, 2.046, 2.052]}, "charge_0": {"change_in_formation_energy_meV": [89, 0, -86], "mean_distance_from_Ru_to_its_4_nearest_O_Å": [2.14, 2.149, 2.158]}, "(+2/+1)_above_the_valence_band_eV": [1.605, 1.631, 1.661], "(+1/0)_above_the_valence_band_eV": [2.207, 2.227, 2.247]}, "biaxial_strain_on_(0 0 1)": {"strain_%": [-2.0, -1.0, 0.0, 1.0, 2.0], "stress_GPa": [-4.88, -2.39, 0.0, 2.27, 4.43], "volume_change_per_unit_strain": 1.04, "band_gap_eV": [2.508, 2.519, 2.524, 2.523, 2.516], "rise_of_the_valence_top_beyond_its_mean_slope_meV": [2, 1, 0, 1, 3], "charge_+2": {"change_in_formation_energy_meV": [312, 158, 0, -163, -331], "the_same_at_the_conduction_band_meV": [280, 148, 0, -165, -347], "mean_distance_from_Ru_to_its_3_nearest_O_Å": [1.865, 1.868, 1.871, 1.874, 1.877]}, "charge_+1": {"change_in_formation_energy_meV": [172, 89, 0, -96, -195], "the_same_at_the_conduction_band_meV": [156, 84, 0, -97, -203], "mean_distance_from_Ru_to_its_4_nearest_O_Å": [2.036, 2.041, 2.046, 2.052, 2.057]}, "charge_0": {"change_in_formation_energy_meV": [73, 72, 0, -76, -154], "mean_distance_from_Ru_to_its_4_nearest_O_Å": [2.132, 2.141, 2.149, 2.157, 2.166]}, "(+2/+1)_above_the_valence_band_eV": [1.491, 1.561, 1.631, 1.698, 1.767], "(+1/0)_above_the_valence_band_eV": [2.128, 2.21, 2.227, 2.247, 2.268]}, "uniaxial_stress_along_[1 0 0]_unless_another_is_named": {"strain_%": [-1.0, 0.0, 1.0], "stress_GPa": [-1.33, 0.0, 1.3], "volume_change_per_unit_strain": 0.29, "band_gap_eV": [2.506, 2.524, 2.507], "rise_of_the_valence_top_beyond_its_mean_slope_meV": [17, 0, 16], "charge_+2": {"change_in_formation_energy_meV": [78, 0, -13], "the_same_at_the_conduction_band_meV": [42, 0, -47], "mean_distance_from_Ru_to_its_3_nearest_O_Å": [1.87, 1.871, 1.872]}, "charge_+1": {"change_in_formation_energy_meV": [41, 0, -12], "the_same_at_the_conduction_band_meV": [23, 0, -29], "mean_distance_from_Ru_to_its_4_nearest_O_Å": [2.045, 2.046, 2.047]}, "charge_0": {"direction": ["[1 0 0]", null, "[0 1 0]"], "change_in_formation_energy_meV": [9, 0, -36], "mean_distance_from_Ru_to_its_4_nearest_O_Å": [2.145, 2.149, 2.151]}, "(+2/+1)_above_the_valence_band_eV": [1.594, 1.631, 1.633], "(+1/0)_above_the_valence_band_eV": [2.195, 2.227, 2.202]}}, "run_times": ["HSE06 relaxation and search for lower states of the perfect supercell, in the DFT code (300 atoms): 42 s on one H200.", "HSE06 relaxation and search for lower states, in the DFT code, 4 runs (300 atoms): 49 to 116 s each on one H100.", "HSE06 relaxations and searches for lower states under strain of the perfect supercell, in the DFT code, 4 runs (300 atoms): 83 to 149 s each on one H200.", "HSE06 relaxations and searches for lower states under strain, in the DFT code, 3 runs (300 atoms): 361 to 789 s each on one H100.", "DD-r²SCAN relaxation and search for lower states of the perfect supercell, in the DFT code (300 atoms): 66 s on one H200.", "DD-r²SCAN relaxation and search for lower states, in the DFT code, 3 runs (300 atoms): 67 to 161 s each on one H100.", "r²SCAN relaxation and search for lower states of the perfect supercell, in the DFT code (300 atoms): 86 s on 32 vCPUs (AMD EPYC).", "r²SCAN relaxation and search for lower states, in the DFT code, 3 runs (300 atoms): 535 to 763 s each on 32 vCPUs (Intel Xeon).", "HSEsol relaxation and search for lower states of the perfect supercell, in the DFT code (300 atoms): 69 s on one H100.", "HSEsol relaxation and search for lower states, in the DFT code, 3 runs (300 atoms): 84 to 130 s each on one H100."]}